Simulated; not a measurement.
{"formula": "La2AgGa3", "space_group": "P3m1", "property": "orbital make-up of the electronic states", "method": {"name": "r²SCAN, with Löwdin's projections of the states", "program": "our DFT code", "known_error": "In our tests on 61 crystals, our DFT code and VASP agreed within 0.05 eV on a centre and 1 point on a share nine times in ten, but another choice of orbitals often changes a share by 10 to 60% of itself, and typically moves a centre by 0.1 eV, or by 0.3 for an early metal's d and 0.7 for a metal's p."}, "notes": ["Our DFT code projects the states on free atoms' orbitals, made orthogonal by Löwdin's method, and our own script averages over energy, so counts and shares are approximate.", "A shell's centre is the mean energy of the middle 80% of its filled states, over all its element's atoms, and its marks are the means around their 10% and 90% points. Its count includes its share of the bonds, so a formally empty shell has one too.", "Energies are from the Fermi level, and states are counted down to −12 eV, or −17 for La 5d, Ga 4s and Ga 4p. A shell may have gaps between its marks, so its centre is a mean and needn't be a level. Weight in a distant band can pull a mark far out, and the centre too.", "Densities of states are of both spins, and are converged to about 5%, except beside narrow peaks and in dips. Those at the Fermi level are averaged over about 0.1 eV, so beside a steep edge they take in its tail.", "The rest of the states lies in shells that aren't named, such as most elements' outer s, or in no orbital, as between the atoms. Most metals' empty p shells aren't projected on, so their neighbours' counts and shares take in part of that weight.", "The d shell of La is wide enough to take in part of the neighbours' states, so its weight in the filled states and at the Fermi level can be too high.", "The f shell of La is empty in the free atom, so its count is mixed in from other states, and its weight in the filled states and at the Fermi level depends much on the projection."], "structure": {"cell": {"a": 4.59, "c": 7.908}, "sites": [["La", "1a", 0, 0, 0], ["La", "1a", 0, 0, 0.4789], ["Ag", "1b", "1/3", "2/3", 0.222], ["Ga", "1b", "1/3", "2/3", 0.78], ["Ga", "1c", "2/3", "1/3", 0.2659], ["Ga", "1c", "2/3", "1/3", 0.6939]], "relaxed_in": "r²SCAN", "starting_structure": "a guess, made by putting other elements into another crystal's structure, and relaxing or resizing it with learned potentials"}, "values": {"filled_shells": {"La 5d": {"electrons_per_atom": 2.1, "centre_eV": -2.31, "lower_mark_eV": -6.5, "upper_mark_eV": -0.5}, "La 4f": {"electrons_per_atom": 0.2, "centre_eV": -1.63, "lower_mark_eV": -5.2, "upper_mark_eV": -0.4}, "Ag 4d": {"electrons_per_atom": 9.7, "centre_eV": -5.23, "lower_mark_eV": -5.8, "upper_mark_eV": -4.6}, "Ga 4s": {"electrons_per_atom": 1.1, "centre_eV": -6.34, "lower_mark_eV": -8.1, "upper_mark_eV": -3.1}, "Ga 4p": {"electrons_per_atom": 2.1, "centre_eV": -2.15, "lower_mark_eV": -5.9, "upper_mark_eV": -0.6}}, "states_at_the_fermi_level_per_eV_per_atom": 0.18, "mean_states_per_eV_per_atom_in_ranges_from_the_fermi_level": {"−1.5 to 0 eV": 0.56, "−0.3 to 0 eV": 0.15, "0 to 0.3 eV": 0.51, "0 to 1.5 eV": 0.59}, "shares_at_the_fermi_level_percent": {"La 5d": 53, "Ga 4p": 30, "La 4f": 5, "Ga 4s": 4, "Ag 4d": 2, "the rest": 6}, "states_at_the_fermi_level_per_eV_per_atom_of_its_element": {"La 5d": 0.29, "La 4f": 0.028, "Ag 4d": 0.027, "Ga 4s": 0.017, "Ga 4p": 0.11}}, "ground_state": {"method": "r²SCAN", "program": "our DFT code", "energy_above_hull_meV_per_atom": 56, "magnetic_order": "none"}, "notes_on_the_results": {"notes": ["Within 1.5 eV of the Fermi level the density of states, per eV and atom and averaged over about 0.1 eV, is highest (1.04) at +0.70 eV. It stays above half of that from +0.12 to +0.88 eV. Within 1.5 eV of the Fermi level it is lowest (0.12) at −0.10 eV."]}, "run_times": {"this_property": ["Our DFT code, r²SCAN single point with density of states (6 atoms, 405 k-points, 2,601-point k-mesh for the density of states): 49 s on 16 vCPUs (Intel Xeon)."]}}